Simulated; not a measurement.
{"formula": "YMn6Si6", "space_group": "P6/mmm", "property": "orbital make-up of the electronic states", "method": {"name": "r²SCAN, with Löwdin's projections of the states", "program": "our DFT code", "known_error": "In our tests on 61 crystals, our DFT code and VASP agreed within 0.05 eV on a centre and 1 point on a share nine times in ten, but another choice of orbitals often changes a share by 10 to 60% of itself, and typically moves a centre by 0.1 eV, or by 0.3 for an early metal's d and 0.7 for a metal's p."}, "notes": ["Our DFT code projects the states on free atoms' orbitals, made orthogonal by Löwdin's method, and our own script averages over energy, so counts and shares are approximate.", "A shell's centre is the mean energy of the middle 80% of its filled states, over all its element's atoms, and its marks are the means around their 10% and 90% points. Its count includes its share of the bonds, so a formally empty shell has one too.", "Energies are from the Fermi level, and states are counted down to −12 eV, or −17 for Y 4d and Si 3p. A shell may have gaps between its marks, so its centre is a mean and needn't be a level. Weight in a distant band can pull a mark far out, and the centre too.", "Densities of states are of both spins, and are converged to about 5%, except beside narrow peaks and in dips. Those at the Fermi level are averaged over about 0.1 eV, so beside a steep edge they take in its tail.", "The rest of the states lies in shells that aren't named, such as most elements' outer s, or in no orbital, as between the atoms. Most metals' empty p shells aren't projected on, so their neighbours' counts and shares take in part of that weight.", "The d shell of Y is wide enough to take in part of the neighbours' states, so its weight in the filled states and at the Fermi level can be too high.", "The remaining notes are on the crystal's structure and ground state.", "r²SCAN can give a metal moments that are too large, or that the real one lacks, and can choose the wrong order."], "structure": {"cell": {"a": 5.053, "c": 7.89}, "sites": [["Y", "1a", 0, 0, 0], ["Mn", "6i", 0.5, 0, 0.2521], ["Si", "2c", "1/3", "2/3", 0], ["Si", "2d", "1/3", "2/3", 0.5], ["Si", "2e", 0, 0, 0.3497]], "relaxed_in": "r²SCAN", "starting_structure": "a guess, made by putting other elements into another crystal's structure, and relaxing or resizing it with learned potentials"}, "values": {"filled_shells": {"Y 4d": {"electrons_per_atom": 2.5, "centre_eV": -3.11, "lower_mark_eV": -8.2, "upper_mark_eV": -0.6}, "Mn 3d": {"electrons_per_atom": 5.9, "centre_eV": -2.01, "lower_mark_eV": -4.4, "upper_mark_eV": -0.6}, "Si 3p": {"electrons_per_atom": 2.9, "centre_eV": -3.59, "lower_mark_eV": -7.5, "upper_mark_eV": -1.1}}, "states_at_the_fermi_level_per_eV_per_atom": 0.21, "mean_states_per_eV_per_atom_in_ranges_from_the_fermi_level": {"−1.5 to 0 eV": 0.97, "−0.3 to 0 eV": 0.33, "0 to 0.3 eV": 0.21, "0 to 1.5 eV": 0.44}, "shares_at_the_fermi_level_percent": {"Mn 3d": 71, "Si 3p": 16, "Y 4d": 7, "the rest": 7}, "states_at_the_fermi_level_per_eV_per_atom_of_its_element": {"Y 4d": 0.18, "Mn 3d": 0.32, "Si 3p": 0.073}}, "ground_state": {"method": "r²SCAN", "program": "our DFT code", "energy_above_hull_meV_per_atom": 45, "magnetic_order": "antiferromagnetic"}, "notes_on_the_results": {"notes": ["Within 1.5 eV of the Fermi level the density of states, per eV and atom and averaged over about 0.1 eV, is highest (1.71) at −1.05 eV. It stays above half of that from −2.43 to −0.48 eV, which reaches beyond those 1.5 eV. Within 1.5 eV of the Fermi level it is lowest (0.21) at +0.05 eV."]}, "run_times": {"this_property": ["Our DFT code, r²SCAN single point with density of states (26 atoms, 192 k-points, 1,125-point k-mesh for the density of states, spin-polarised): 38 s on 16 vCPUs (AMD EPYC)."]}}